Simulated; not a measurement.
{"formula": "Sr2CuIn7", "space_group": "P-4m2", "property": "plasma frequency and Fermi velocity", "method": {"name": "r²SCAN", "program": "The DFT code and BoltzTraP2 26.3.1", "known_error": "In our tests on 28 metals, its plasma frequencies missed the measured ones by 13% in the median and were mostly too high, most of all in the magnets Fe and FeSn, at 1.7 and 2.6 times the measured."}, "notes": ["BoltzTraP2 interpolated the bands from 3360 irreducible k-points. The sums over the Fermi surface are at 300 K, without spin–orbit coupling. The plasma frequency is Drude's, unscreened. All electrons are taken to have one mean free path λ, which isn't calculated. Correlations that make electrons heavier are left out."], "structure": {"cell": {"a": 4.701, "c": 12.281}, "sites": [["Sr", "2g", 0, 0.5, 0.2359], ["Cu", "1a", 0, 0, 0], ["In", "1b", 0.5, 0.5, 0], ["In", "1c", 0.5, 0.5, 0.5], ["In", "1d", 0, 0, 0.5], ["In", "2g", 0, 0.5, 0.6458], ["In", "2g", 0, 0.5, 0.8747]], "relaxed_in": "r²SCAN", "starting_structure": "a guess, made by putting other elements into a known structure and scaling its cell"}, "values": {"plasma_frequency_eV": 4.31, "rms_fermi_velocity_1e5_m_per_s": 8.59, "resistivity_times_mean_free_path_1e-16_ohm_m2": 23.7, "lowest_plasma_frequency_eV": 2.07, "highest_plasma_frequency_eV": 5.07, "resistivity_times_mean_free_path_along_best_axis_1e-16_ohm_m2": 17.5, "resistivity_times_mean_free_path_along_worst_axis_1e-16_ohm_m2": 83.1}, "ground_state": {"method": "r²SCAN", "program": "dft", "energy_above_hull_meV_per_atom": 51, "magnetic_order": "none"}, "notes_on_the_results": {"notes": ["The plasma frequency is 5.07 eV in the ab plane and 2.07 along c, with a root mean square of 4.31. On their own k-mesh, these sums have 0.26 states per eV and atom at the Fermi level.", "The resistivity times λ is 17.5 × 10⁻¹⁶ Ω m² in the ab plane and 83.1 along c, with a harmonic mean of 23.7."]}, "run_times": {"this_property": ["r²SCAN single point with band energies (10 atoms, 196 k-points, bands at 40 k-points): 27 s on 4 vCPUs (AMD EPYC).", "r²SCAN single point with band energies, 11 runs (10 atoms, 196 k-points): from 16 s (bands at 192 k-points) to 75 s (bands at 1,680 k-points) on 16 vCPUs, summing to 7.3 min.", "BoltzTraP2, band interpolation and Boltzmann transport, 5 runs (10 atoms): from 4 s (6 bands, 40 irreducible k-points) to 14 s (6 bands, 1,245 irreducible k-points) on 4 vCPUs (AMD EPYC), summing to 36 s.", "BoltzTraP2, band interpolation and Boltzmann transport (10 atoms, 6 bands, 3,360 irreducible k-points): 1.8 min on 32 vCPUs (AMD EPYC).", "Together these used 3.0 vCPU-hours."]}}